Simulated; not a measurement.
{"formula": "Sc3Pd3Ge2Si", "space_group": "P-62m", "property": "orbital make-up of the electronic states", "method": {"name": "r²SCAN, with Löwdin's projections of the states", "program": "our DFT code", "known_error": "In our tests on 61 crystals, our DFT code and VASP agreed within 0.05 eV on a centre and 1 point on a share nine times in ten, but another choice of orbitals often changes a share by 10 to 60% of itself, and typically moves a centre by 0.1 eV, or by 0.3 for an early metal's d and 0.7 for a metal's p."}, "notes": ["Our DFT code projects the states on free atoms' orbitals, made orthogonal by Löwdin's method, and our own script averages over energy, so counts and shares are approximate.", "A shell's centre is the mean energy of the middle 80% of its filled states, over all its element's atoms, and its marks are the means around their 10% and 90% points. Its count includes its share of the bonds, so a formally empty shell has one too.", "Energies are from the Fermi level, and states are counted down to −12 eV, or −17 for Sc 3d, Ge 4s, Ge 4p and Si 3p. A shell may have gaps between its marks, so its centre is a mean and needn't be a level. Weight in a distant band can pull a mark far out, and the centre too.", "Densities of states are of both spins, and are converged to about 5%, except beside narrow peaks and in dips. Those at the Fermi level are averaged over about 0.1 eV, so beside a steep edge they take in its tail.", "The rest of the states lies in shells that aren't named, such as most elements' outer s, or in no orbital, as between the atoms. Most metals' empty p shells aren't projected on, so their neighbours' counts and shares take in part of that weight.", "The d shell of Sc is wide enough to take in part of the neighbours' states, so its weight in the filled states and at the Fermi level can be too high."], "values": {"filled_shells": {"Sc 3d": {"electrons_per_atom": 1.8, "centre_eV": -2.18, "lower_mark_eV": -6.4, "upper_mark_eV": -0.4}, "Pd 4d": {"electrons_per_atom": 9.2, "centre_eV": -3.76, "lower_mark_eV": -5.3, "upper_mark_eV": -2.0}, "Ge 4s": {"electrons_per_atom": 1.4, "centre_eV": -9.05, "lower_mark_eV": -10.0, "upper_mark_eV": -4.8}, "Ge 4p": {"electrons_per_atom": 3.3, "centre_eV": -2.86, "lower_mark_eV": -5.1, "upper_mark_eV": -0.8}, "Si 3p": {"electrons_per_atom": 3.1, "centre_eV": -3.6, "lower_mark_eV": -5.8, "upper_mark_eV": -0.6}}, "states_at_the_fermi_level_per_eV_per_atom": 0.57, "mean_states_per_eV_per_atom_in_ranges_from_the_fermi_level": {"−1.5 to 0 eV": 0.53, "−0.3 to 0 eV": 0.46, "0 to 0.3 eV": 0.56, "0 to 1.5 eV": 0.48}, "shares_at_the_fermi_level_percent": {"Sc 3d": 40, "Pd 4d": 26, "Ge 4p": 15, "Si 3p": 11, "Ge 4s": 1, "the rest": 7}, "states_at_the_fermi_level_per_eV_per_atom_of_its_element": {"Sc 3d": 0.7, "Pd 4d": 0.44, "Ge 4s": 0.024, "Ge 4p": 0.39, "Si 3p": 0.59}}, "structure": {"cell": {"a": 6.702, "c": 3.882}, "sites": [["Sc", "3f", 0.4207, 0, 0], ["Pd", "3g", 0.7571, 0, 0.5], ["Ge", "2d", "1/3", "2/3", 0.5], ["Si", "1a", 0, 0, 0]], "relaxed_in": "r²SCAN", "starting_structure": "a guess, made by putting other elements into another crystal's structure, and relaxing or resizing it with learned potentials"}, "ground_state": {"method": "r²SCAN", "program": "our DFT code", "energy_above_hull_meV_per_atom": 0, "magnetic_order": "none"}, "notes_on_the_results": {"notes": ["Within 1.5 eV of the Fermi level the density of states, per eV and atom and averaged over about 0.1 eV, is highest (0.77) at the upper end of that range. Within 1.5 eV of the Fermi level it is lowest (0.18) at +0.75 eV."]}, "run_times": {"this_property": ["Our DFT code, r²SCAN single point with density of states (9 atoms, 324 k-points, 2,448-point k-mesh for the density of states): 22 s on 16 vCPUs (AMD EPYC)."]}}